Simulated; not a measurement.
{"material": "P-6m2 TaN(11-20) on Pca2₁ HfO₂(210)", "family": "metals on semiconductors and insulators", "design": {"substrate": "HfO2 Pca2_1", "film": "TaN P-6m2", "fit": 1}, "method": "One abrupt interface between two stoichiometric slabs in vacuum, at 0 K, with the film strained to the substrate. Indices are on the axes of each space group's standard setting. Each crystal was relaxed beforehand in r²SCAN+rVV10 in VASP. The learned potential PET-MAD ranked its faces and endings, and with D3 chose the arrangement, and but for magnetic metals and some other magnets set the film's thinning and inner displacements and each slab's far face, which DFT holds as they are. r²SCAN+rVV10 in our DFT code (PAW, 480 eV, dipole correction) relaxed up to 6 Å on each side of the interface, and the same atoms of each slab alone, for up to three pairs of endings. The values are those of the pair with the highest work of separation less the cost of its two cuts, which is the potential's less what the bare slabs gain in DFT. Band edges are those of the unstrained bulk crystals in HSE06, plus any spin–orbit shift from r²SCAN in VASP, lined up by the atoms' potentials in each slab's middle, and followed to the interface along any field there.", "check_against_measurements": {"summary": "The barriers were compared with published measurements on 249 pairs, whatever face was measured and with a pair's two barriers related by its measured gap, and were 0.45 eV off for electrons and 0.53 for holes (root mean square), with the largest misses on wide gaps. Their differences between two substrates under one metal beat predicting none, though for electrons only narrowly without the gaps of over 5 eV, but those between two metals on one substrate didn't: they were 0.44 eV off against 0.38, though 70% of those measured at 0.2 eV or more had the right sign. The works were compared with those of 62 pairs, mostly from liquid drops on ceramics or glass and then raised by 28% (the median by which the solid metals' calculated surface energies exceed their liquids' measured surface tensions), and were 0.76 J/m² too high on average, most of all on nitrides, SiC and diamond, and their differences were worse than predicting none (1.04 against 0.54 J/m²). The dipole is unchecked. Where two metals' barriers were calculated to differ by 0.65 eV or more, the measured difference was typically a third of that, so a ranking of metals is the calculation's, and may not hold in real contacts. The 25 electron barriers that were calculated at 0.6 eV or less, with 1.5 eV or more for holes, were 0.5 eV too low on average. About a fifth of the library was added after this comparison: most of its magnets, ordered alloys and semimetals, every crystal of over 24 atoms, and those with Pr, Nd or a noble gas. Eleven electron barriers with those metals, seven of them Cr's, were then 0.77 eV off, or 0.43 without Cr on BN, which was 2.2 eV too low. Three more were stopped unfinished.", "properties": {"electron barrier": {"bar": "missed, with an error in a change of substrate of 0.63 eV, against a bar of 0.40 and 1.31 for predicting no change", "least_change_taken_as_resolved": "0.65 eV"}, "hole barrier": {"bar": "missed, with an error in a change of substrate of 0.80 eV, against a bar of 0.40 and 1.71 for predicting no change", "least_change_taken_as_resolved": "0.8 eV"}}, "failed": {"a barrier's change between two metals on one substrate": "an error of 0.44 eV, against a bar of 0.40 and 0.38 for predicting no change", "work of separation": "an error in a change of 1.04 J/m², against a bar of 0.45 and 0.54 for predicting no change"}}, "known_limit": "Against measurements of liquid metals on crystals with a gap, this method's works of separation did worse than predicting no change. They are those of ideal, clean faces, and can be many times the measured ones, above all on diamond, SiC and nitrides.", "warnings": ["Nothing tests how far the two crystals would react in time, or whether this interface could be grown. Other faces, endings or oxygen contents can give very different values."], "substrate": {"formula": "HfO2", "space_group": "Pca2_1", "lattice_lengths_A": [5.223, 5.015, 5.037], "face": "(210)", "cells_in_the_ending": 1, "outer_planes_before_relaxing": "HfO, HfO at 0.3 Å, O₃ at 0.7 Å, O₂ at 1.1 Å", "on_the_relaxed_bare_face": "each element's outermost atom lies at a depth of 0.0 Å for O and 0.7 Å for Hf", "hse06_gap_eV": 6.04, "r2scan_rvv10_gap_without_spin_orbit_coupling_eV": 4.95, "spin_orbit_coupling_included": true, "bare_ionisation_energy_eV": 7.77, "bare_electron_affinity_eV": 1.72}, "film": {"formula": "TaN", "space_group": "P-6m2", "lattice_lengths_A": [2.931, 2.931, 2.881], "face": "(11-20)", "cells_in_the_ending": 1, "outer_planes_before_relaxing": "TaN, TaN at 1.5 Å, TaN at 2.9 Å", "on_the_relaxed_bare_face": "each element's outermost atom lies at a depth of 0.0 Å for Ta and 0.1 Å for N", "note": "The lattice lengths are the unstrained crystal's, and the bare levels the strained film's.", "bare_work_function_eV": 4.77}, "fit": "4 cells of TaN(11-20) on 1 of HfO₂(210), with [1-100] along [001], in 57.0 Å² and 160 atoms; the film is strained by −0.8% and −1.9% in the plane and +0.6% along its normal", "values": {"electron_barrier_eV": 1.5, "hole_barrier_eV": 4.54, "work_of_separation_J_per_m2": 2.23, "shortest_distance_across_A": 1.98, "interface_dipole_eV": 1.55}, "standard_errors": {}, "definitions": {"electron_barrier_eV": "The substrate's conduction edge less the Fermi level.", "hole_barrier_eV": "The Fermi level less the substrate's valence edge.", "work_of_separation_J_per_m2": "The energy to part the interface into two relaxed slabs, with the film still strained.", "shortest_distance_across_A": "The shortest distance between an atom of the substrate and one of the film.", "interface_dipole_eV": "How far joining raises the film's levels against the substrate's, from where a common vacuum level puts them."}, "search": ["the learned potential PET-MAD, with D3's dispersion, relaxed 32 placings, and has a work of separation of 2.92 J/m² for this one", "HfO₂ ends, before relaxing and in one cell of its face, in HfO, HfO at 0.3 Å, O₃ at 0.7 Å, O₂ at 1.1 Å", "TaN ends, before relaxing and in one cell of its face, in TaN, TaN at 1.5 Å, TaN at 2.9 Å"], "other_endings": [], "bonding": "shortest distance across 1.98 Å (Ta–O, the film's atom first); contacts within 1.17 times their covalent radii and 0.7 Å of both atoms' shortest: Ta–O 7.0 per nm² at 1.98–2.12 Å, N–Hf 3.5 per nm² at 2.20–2.21 Å", "structure": {"cell_A": [[5.037, 0.0, 0.0], [0.0, 11.308, 0.0], [0.0, 0.0, 43.2]], "symbols": "O Hf Hf O O O O O O Hf Hf O O Hf Hf O O O O O O Hf Hf O O Hf Hf O O O O O O Hf Hf O O Hf Hf O O O O O O Hf Hf O O Hf Hf O O O O O O Hf Hf O O Hf Hf O O O O O O Hf Hf O O Hf Hf O O O O O O Hf Hf O O Hf Hf O O O O O O Hf Hf O Ta N Ta N Ta N Ta N Ta N Ta N Ta N Ta N Ta N Ta N Ta N Ta N Ta N Ta N Ta N Ta N Ta N Ta N Ta N Ta N Ta N Ta N Ta N Ta N Ta N Ta N Ta N Ta N Ta N Ta N Ta N Ta N", "substrate_atoms": 96, "positions_from_the_learned_potential_A": [[0.89, 6.33, 6.63], [2.06, 5.0, 7.46], [0.14, 10.59, 7.3], [1.14, 0.82, 6.63], [1.35, 8.99, 7.42], [3.92, 8.88, 7.57], [0.92, 3.38, 7.6], [3.43, 3.36, 7.68], [3.42, 0.03, 7.99], [2.26, 1.74, 8.02], [0.12, 7.4, 8.14], [3.45, 6.15, 8.35], [0.9, 10.84, 9.11], [2.62, 9.5, 9.01], [4.83, 3.63, 9.29], [0.98, 5.5, 9.15], [1.15, 2.04, 9.72], [3.68, 1.97, 9.92], [1.32, 8.01, 9.85], [3.85, 7.97, 10.03], [3.19, 4.41, 10.34], [2.59, 6.34, 10.37], [4.98, 0.49, 10.69], [3.27, 10.61, 10.64], [0.64, 3.85, 11.36], [2.44, 2.75, 11.43], [0.01, 8.21, 11.71], [0.72, 10.09, 11.72], [1.26, 6.49, 12.03], [3.78, 6.42, 12.17], [1.26, 1.2, 12.22], [3.78, 1.12, 12.36], [3.21, 8.82, 12.64], [2.52, 10.73, 12.66], [0.0, 4.92, 12.96], [3.21, 3.81, 12.97], [0.69, 8.25, 13.73], [2.52, 7.14, 13.74], [0.0, 1.33, 14.04], [0.69, 3.24, 14.06], [1.26, 10.94, 14.34], [3.78, 10.86, 14.49], [1.26, 5.64, 14.53], [3.78, 5.57, 14.67], [3.21, 1.96, 14.95], [2.52, 3.87, 14.98], [0.0, 9.37, 15.28], [3.21, 8.26, 15.29], [0.69, 1.39, 16.05], [2.52, 0.28, 16.05], [0.0, 5.78, 16.36], [0.69, 7.69, 16.38], [1.26, 4.08, 16.66], [3.78, 4.0, 16.8], [1.26, 10.09, 16.85], [3.78, 10.02, 16.99], [3.21, 6.41, 17.27], [2.52, 8.32, 17.29], [0.0, 2.51, 17.6], [3.21, 1.4, 17.6], [0.69, 5.84, 18.36], [2.52, 4.73, 18.37], [0.0, 10.23, 18.67], [0.69, 0.83, 18.7], [1.26, 8.53, 18.98], [3.78, 8.45, 19.12], [1.26, 3.23, 19.16], [3.78, 3.13, 19.38], [3.27, 10.87, 19.66], [2.5, 1.44, 19.59], [5.01, 6.93, 19.86], [3.2, 5.85, 19.94], [0.78, 10.34, 20.7], [2.51, 9.15, 20.68], [0.04, 3.33, 20.99], [0.7, 5.25, 20.98], [1.31, 1.74, 21.3], [3.83, 1.6, 21.59], [1.2, 7.67, 21.42], [3.71, 7.49, 21.77], [3.41, 4.07, 22.03], [2.41, 5.8, 21.89], [0.03, 0.08, 22.21], [3.29, 10.24, 22.24], [1.06, 3.6, 23.1], [2.64, 2.32, 23.13], [5.01, 7.75, 23.29], [0.72, 9.6, 23.32], [1.42, 6.32, 23.64], [4.07, 6.19, 24.44], [1.31, 0.79, 23.6], [3.74, 0.65, 24.33], [3.59, 8.78, 24.47], [2.37, 10.4, 24.1], [0.49, 4.73, 24.67], [3.8, 3.36, 24.49], [0.93, 3.37, 36.57], [4.47, 4.79, 36.51], [3.57, 3.37, 35.21], [1.88, 4.78, 35.2], [1.03, 3.37, 33.7], [4.39, 4.78, 33.68], [3.55, 3.37, 32.24], [1.88, 4.78, 32.23], [1.03, 3.37, 30.75], [4.4, 4.78, 30.77], [3.54, 3.37, 29.33], [1.85, 4.78, 29.3], [1.01, 3.37, 27.75], [4.31, 4.79, 27.87], [3.48, 3.39, 26.42], [1.86, 4.8, 26.34], [0.93, 6.2, 36.57], [4.47, 7.61, 36.51], [3.57, 6.2, 35.21], [1.88, 7.61, 35.2], [1.03, 6.2, 33.7], [4.39, 7.61, 33.68], [3.55, 6.2, 32.24], [1.88, 7.61, 32.23], [1.03, 6.2, 30.76], [4.4, 7.61, 30.77], [3.53, 6.2, 29.32], [1.87, 7.62, 29.32], [1.01, 6.2, 27.78], [4.37, 7.6, 27.84], [3.47, 6.21, 26.37], [1.96, 7.61, 26.52], [0.93, 9.03, 36.57], [4.47, 10.44, 36.51], [3.57, 9.03, 35.21], [1.88, 10.44, 35.2], [1.03, 9.03, 33.7], [4.39, 10.44, 33.68], [3.55, 9.03, 32.24], [1.88, 10.44, 32.23], [1.04, 9.03, 30.75], [4.41, 10.44, 30.77], [3.56, 9.03, 29.32], [1.88, 10.44, 29.29], [1.06, 9.02, 27.77], [4.39, 10.45, 27.79], [3.52, 8.98, 26.44], [1.97, 10.44, 26.32], [0.93, 0.55, 36.57], [4.47, 1.96, 36.51], [3.57, 0.55, 35.21], [1.88, 1.96, 35.2], [1.03, 0.54, 33.7], [4.39, 1.96, 33.68], [3.55, 0.55, 32.24], [1.88, 1.96, 32.23], [1.04, 0.54, 30.75], [4.4, 1.95, 30.77], [3.56, 0.54, 29.3], [1.87, 1.95, 29.3], [1.07, 0.55, 27.75], [4.37, 1.96, 27.82], [3.55, 0.6, 26.36], [1.97, 1.94, 26.46]], "relaxed_positions_A": [[0.89, 6.33, 6.63], [2.06, 5.0, 7.46], [0.14, 10.59, 7.3], [1.14, 0.82, 6.63], [1.35, 8.99, 7.42], [3.92, 8.88, 7.57], [0.92, 3.38, 7.6], [3.43, 3.36, 7.68], [3.42, 0.03, 7.99], [2.26, 1.74, 8.02], [0.12, 7.4, 8.14], [3.45, 6.15, 8.35], [0.9, 10.84, 9.11], [2.62, 9.5, 9.01], [4.83, 3.63, 9.29], [0.98, 5.5, 9.15], [1.15, 2.04, 9.72], [3.68, 1.97, 9.92], [1.32, 8.01, 9.85], [3.85, 7.97, 10.03], [3.19, 4.41, 10.34], [2.59, 6.34, 10.37], [4.98, 0.49, 10.69], [3.27, 10.61, 10.64], [0.64, 3.85, 11.36], [2.44, 2.75, 11.43], [0.01, 8.21, 11.71], [0.72, 10.09, 11.72], [1.26, 6.49, 12.03], [3.78, 6.42, 12.17], [1.26, 1.2, 12.22], [3.78, 1.12, 12.36], [3.21, 8.82, 12.64], [2.52, 10.73, 12.66], [0.0, 4.92, 12.96], [3.21, 3.81, 12.97], [0.69, 8.25, 13.73], [2.52, 7.14, 13.74], [0.0, 1.33, 14.04], [0.69, 3.24, 14.06], [1.26, 10.94, 14.34], [3.78, 10.86, 14.49], [1.26, 5.64, 14.53], [3.78, 5.57, 14.67], [3.21, 1.96, 14.95], [2.52, 3.87, 14.98], [0.0, 9.37, 15.28], [3.21, 8.26, 15.29], [0.69, 1.39, 16.05], [2.52, 0.28, 16.05], [0.0, 5.78, 16.36], [0.69, 7.69, 16.38], [1.26, 4.08, 16.66], [3.78, 4.0, 16.8], [1.26, 10.09, 16.85], [3.78, 10.02, 16.99], [3.21, 6.41, 17.27], [2.52, 8.32, 17.29], [0.0, 2.51, 17.6], [3.21, 1.4, 17.6], [0.69, 5.84, 18.36], [2.52, 4.73, 18.37], [0.0, 10.23, 18.67], [0.69, 0.83, 18.7], [1.26, 8.53, 18.98], [3.78, 8.45, 19.12], [1.26, 3.23, 19.16], [3.79, 3.13, 19.36], [3.23, 10.86, 19.61], [2.51, 1.45, 19.63], [5.01, 6.92, 19.89], [3.2, 5.83, 19.92], [0.73, 10.31, 20.68], [2.49, 9.15, 20.69], [0.04, 3.34, 21.04], [0.72, 5.25, 20.98], [1.27, 1.7, 21.27], [3.79, 1.59, 21.57], [1.21, 7.66, 21.41], [3.72, 7.47, 21.73], [3.4, 4.05, 22.02], [2.42, 5.8, 21.95], [-0.03, 0.05, 22.23], [3.23, 10.22, 22.22], [1.05, 3.6, 23.05], [2.62, 2.3, 23.15], [4.99, 7.72, 23.29], [0.7, 9.59, 23.25], [1.4, 6.32, 23.63], [4.0, 6.17, 24.28], [1.29, 0.77, 23.58], [3.74, 0.54, 24.24], [3.62, 8.81, 24.46], [2.29, 10.37, 24.12], [0.44, 4.72, 24.7], [3.87, 3.21, 24.47], [0.94, 3.4, 36.58], [4.49, 4.81, 36.52], [3.59, 3.4, 35.22], [1.89, 4.81, 35.2], [1.05, 3.4, 33.71], [4.41, 4.81, 33.69], [3.57, 3.4, 32.24], [1.9, 4.81, 32.24], [1.06, 3.4, 30.75], [4.41, 4.81, 30.77], [3.56, 3.4, 29.31], [1.87, 4.81, 29.28], [1.04, 3.39, 27.75], [4.37, 4.82, 27.88], [3.51, 3.46, 26.41], [1.89, 4.81, 26.36], [0.94, 6.23, 36.58], [4.49, 7.64, 36.52], [3.59, 6.23, 35.22], [1.89, 7.64, 35.2], [1.05, 6.22, 33.71], [4.41, 7.64, 33.69], [3.57, 6.23, 32.24], [1.9, 7.64, 32.24], [1.05, 6.22, 30.75], [4.42, 7.64, 30.77], [3.56, 6.23, 29.3], [1.88, 7.64, 29.29], [1.04, 6.23, 27.76], [4.41, 7.62, 27.82], [3.51, 6.17, 26.34], [1.95, 7.67, 26.45], [0.94, 9.05, 36.58], [4.49, 10.47, 36.52], [3.59, 9.05, 35.22], [1.89, 10.46, 35.2], [1.05, 9.05, 33.71], [4.41, 10.46, 33.69], [3.57, 9.05, 32.24], [1.9, 10.46, 32.24], [1.06, 9.05, 30.76], [4.43, 10.47, 30.76], [3.58, 9.06, 29.31], [1.91, 10.47, 29.27], [1.11, 9.05, 27.77], [4.46, 10.48, 27.78], [3.58, 8.99, 26.43], [2.08, 10.47, 26.31], [0.94, 0.57, 36.58], [4.49, 1.98, 36.52], [3.59, 0.57, 35.22], [1.89, 1.98, 35.2], [1.05, 0.57, 33.71], [4.41, 1.98, 33.69], [3.57, 0.57, 32.24], [1.9, 1.98, 32.24], [1.07, 0.57, 30.75], [4.42, 1.98, 30.76], [3.6, 0.57, 29.28], [1.89, 1.98, 29.28], [1.12, 0.57, 27.74], [4.43, 1.98, 27.8], [3.63, 0.63, 26.31], [2.0, 1.93, 26.41]], "largest_force_eV_per_A": 0.072}, "run_times": ["structure search with the learned potential PET-MAD and D3 (160 atoms): 282 s on 16 vCPUs (Intel Xeon).", "r²SCAN+rVV10 potentials and edges of a bulk crystal in our DFT code (12 atoms): 10 s on 16 vCPUs (Intel Xeon).", "HSE06 band edges of a bulk crystal in our DFT code (12 atoms): 11 s on 16 vCPUs (AMD EPYC).", "r²SCAN+rVV10 relaxation of a slab in our DFT code, 3 runs (64 to 160 atoms): 50 to 2,427 s each on 16 vCPUs (AMD EPYC, Intel Xeon).", "r²SCAN+rVV10 single point of a slab in our DFT code, 3 runs (64 to 160 atoms): 59 to 369 s each on 16 vCPUs (AMD EPYC)."]}